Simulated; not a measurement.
{"material": "C2/c LiTa₃O₈(110) on F-43m InAs(110)", "family": "junctions of semiconductors and insulators", "design": {"substrate": "InAs", "film": "LiTa3O8", "fit": 1}, "method": "One abrupt interface between two stoichiometric slabs in vacuum, at 0 K, with the film strained to the substrate. Indices are on the axes of each space group's standard setting. Each crystal was relaxed beforehand in r²SCAN+rVV10 in VASP. The learned potential PET-MAD ranked its faces and endings, and with D3 chose the arrangement, and but for magnetic metals and some other magnets set the film's thinning and inner displacements and each slab's far face, which DFT holds as they are. r²SCAN+rVV10 in our DFT code (PAW, 480 eV, dipole correction) relaxed up to 6 Å on each side of the interface, and the same atoms of each slab alone, for up to three pairs of endings. The values are those of the pair with the highest work of separation less the cost of its two cuts, which is the potential's less what the bare slabs gain in DFT. Band edges are those of the unstrained bulk crystals in HSE06, plus any spin–orbit shift from r²SCAN in VASP, lined up by the atoms' potentials in each slab's middle, and followed to the interface along any field there.", "check_against_measurements": {"summary": "The valence offsets were compared with published measurements on 103 pairs, whatever face was measured, and the conduction offsets on 40, many of them derived from measured gaps. They were 0.91 and 0.93 eV off (root mean square). Half of the valence offsets were within 0.38 eV, but 19 missed by over 1 eV, and the worst by 3.9 eV. Sorted afterwards, those with a face that is said to be made neutral by a partly filled plane, or with a warning of a field, did no better than predicting no change, and those with a gap of over 6 eV were about 1.2 eV off. The work and the dipole are unchecked. About a fifth of the library was added after this comparison: most of its magnets, ordered alloys and semimetals, every crystal of over 24 atoms, and those with Pr, Nd or a noble gas.", "properties": {"valence offset": {"bar": "missed, with a mean error in a change of 0.92 eV, against a bar of 0.35 and 1.76 for predicting no change", "least_change_taken_as_resolved": "0.95 eV"}, "conduction offset": {"bar": "missed, with a mean error in a change of 0.70 eV, against a bar of 0.35 and 1.42 for predicting no change", "least_change_taken_as_resolved": "0.95 eV"}}}, "known_limit": "An outer plane is only partly filled on LiTa₃O₈(110) (which keeps O of a plane of O₂). Such a face's bare levels may be far from a real surface's, and so may the line-up where the crystals hardly bond. The comparison with measurements didn't count these among its partly filled polar planes. Our DFT code often warns that a k-mesh, which is shifted off Γ, lacks the crystal's symmetry. For 107 bulk crystals with that warning, the HSE06 gaps were within 0.1 eV of VASP's. Its effect on the slabs is untested.", "warnings": ["Nothing tests whether the two crystals would react, or whether this interface could be grown. Other faces, endings or oxygen contents can give very different values."], "caution": "Some of these results are doubtful; see the notes after them.", "substrate": {"formula": "InAs", "space_group": "F-43m", "lattice_lengths_A": [6.088, 6.088, 6.088], "face": "(110)", "cells_in_the_ending": 1, "outer_planes_before_relaxing": "InAs, InAs at 2.2 Å", "hse06_gap_eV": 0.29, "r2scan_rvv10_gap_without_spin_orbit_coupling_eV": 0.12, "spin_orbit_coupling_included": true, "bare_ionisation_energy_eV": 5.13, "bare_electron_affinity_eV": 4.84}, "film": {"formula": "LiTa3O8", "space_group": "C2/c", "lattice_lengths_A": [9.385, 11.5, 5.027], "face": "(110)", "cells_in_the_ending": 1, "outer_planes_before_relaxing": "Li, O at 0.6 Å, O at 1.8 Å, TaO at 2.4 Å", "note": "The lattice lengths are the unstrained crystal's, and the bare levels the strained film's.", "hse06_gap_eV": 4.91, "r2scan_rvv10_gap_without_spin_orbit_coupling_eV": 3.9, "spin_orbit_coupling_included": true, "bare_ionisation_energy_eV": 7.7, "bare_electron_affinity_eV": 2.79}, "fit": "2 cells of LiTa₃O₈(110) on 3 of InAs(110), with [1-10] along [1-1-2], in 78.6 Å² and 210 atoms; the film is strained by +4.9% and +0.4% in the plane and −1.5% along its normal", "values": {"valence_offset_eV": -3.52, "conduction_offset_eV": 1.09, "work_of_separation_J_per_m2": 0.34, "shortest_distance_across_A": 2.22, "interface_dipole_eV": -0.95, "alignment": "straddling (type I), with the lower conduction edge in InAs and the higher valence edge in InAs"}, "standard_errors": {}, "definitions": {"valence_offset_eV": "The film's valence edge less the substrate's.", "conduction_offset_eV": "The film's conduction edge less the substrate's.", "work_of_separation_J_per_m2": "The energy to part the interface into two relaxed slabs, with the film still strained.", "shortest_distance_across_A": "The shortest distance between an atom of the substrate and one of the film.", "interface_dipole_eV": "How far joining raises the film's levels against the substrate's, from where a common vacuum level puts them."}, "search": ["the learned potential PET-MAD, with D3's dispersion, relaxed 64 placings of 2 pairs of endings, and has a work of separation of 0.41 J/m² for this one", "InAs ends, before relaxing and in one cell of its face, in InAs, InAs at 2.2 Å", "LiTa₃O₈ ends, before relaxing and in one cell of its face, in Li, O at 0.6 Å, O at 1.8 Å, TaO at 2.4 Å"], "other_endings": ["in the same DFT with LiTa₃O₈ ending in O, O at 1.3 Å, LiTaO at 1.8 Å, O at 2.1 Å, which ranks 0.14 J/m² behind: valence offset −4.39 eV, conduction offset +0.23 eV, dipole +0.41 eV and work of separation 0.20 J/m² (its joined cell's furthest atom, of In, moved 0.68 Å)"], "bonding": "shortest distance across 2.22 Å (O–In, the film's atom first); contacts within 1.17 times their covalent radii and 0.7 Å of both atoms' shortest: O–In 1.3 per nm² at 2.22 Å, Li–As 1.3 per nm² at 2.48 Å", "structure": {"cell_A": [[4.305, 6.088, 0.0], [-8.609, 6.088, 0.0], [0.0, 0.0, 60.48]], "symbols": "In As In As In As In As In As In As In As In As In As In As In As In As In As In As In As In As In As In As In As In As In As In As In As In As In As In As In As In As In As In As In As In As In As Li O O Ta O O O O Ta Ta O O O O Ta Ta O O O O Li Ta O O O O Ta Li O O O O Ta Ta O O O O Ta Ta O O O O Li Ta O O O O Ta Li O O O O Ta Ta O O O O Ta Ta O O O O Ta O O Li Li O O Ta O O O O Ta Ta O O O O Ta Ta O O O O Li Ta O O O O Ta Li O O O O Ta Ta O O O O Ta Ta O O O O Li Ta O O O O Ta Li O O O O Ta Ta O O O O Ta Ta O O O O Ta O O Li", "substrate_atoms": 66, "positions_from_the_learned_potential_A": [[-4.3, 6.52, 7.8], [-2.15, 7.81, 7.07], [-2.14, 9.12, 9.38], [-4.3, 10.64, 9.5], [-4.3, 6.11, 11.66], [-2.15, 7.64, 11.6], [-2.15, 9.13, 13.77], [-4.3, 10.65, 13.77], [-4.3, 6.09, 15.92], [-2.15, 7.61, 15.92], [-2.15, 9.13, 18.08], [-4.3, 4.57, 18.08], [-4.3, 6.09, 20.23], [-2.15, 7.61, 20.23], [-2.15, 9.13, 22.38], [-4.3, 10.65, 22.38], [-4.34, 6.12, 24.48], [-2.17, 7.62, 24.54], [-2.25, 9.06, 26.79], [-4.28, 10.72, 26.79], [-4.34, 6.34, 28.31], [-2.23, 7.65, 29.02], [0.0, 0.43, 7.8], [-6.45, 7.81, 7.07], [-6.45, 9.12, 9.38], [0.01, 4.55, 9.5], [0.0, 0.02, 11.66], [-6.45, 7.64, 11.6], [-6.46, 9.13, 13.77], [0.0, 4.57, 13.77], [-4.3, 12.18, 15.92], [-6.46, 7.61, 15.92], [2.15, 3.04, 18.08], [-4.3, 10.65, 18.08], [0.0, 0.0, 20.23], [-6.46, 7.61, 20.23], [2.15, 3.04, 22.38], [0.0, 4.57, 22.38], [-8.58, 6.08, 24.57], [-6.46, 7.67, 24.58], [-6.4, 9.13, 26.83], [0.04, 4.54, 26.61], [0.03, 0.4, 28.72], [-6.34, 7.8, 29.11], [0.0, 6.52, 7.8], [-2.15, 1.72, 7.07], [-2.14, 3.03, 9.38], [-4.3, 4.55, 9.5], [0.0, 6.11, 11.66], [-2.15, 1.55, 11.6], [-2.15, 3.04, 13.77], [-4.3, 4.57, 13.77], [-0.0, 6.09, 15.92], [2.15, 7.61, 15.92], [-2.15, 3.04, 18.08], [-0.0, 4.57, 18.08], [0.0, 6.09, 20.23], [2.15, 7.61, 20.23], [-2.15, 3.04, 22.38], [-4.3, 4.57, 22.38], [0.01, 6.12, 24.49], [-2.13, 1.52, 24.5], [-2.15, 3.1, 26.62], [-4.39, 4.47, 26.54], [0.0, 6.53, 28.29], [-2.15, 1.8, 28.85], [3.28, 4.73, 53.31], [-4.82, 9.02, 53.41], [2.12, 5.7, 52.18], [-4.08, 8.88, 51.81], [-4.01, 10.9, 51.65], [-4.12, 6.95, 51.41], [-5.83, 9.41, 50.74], [-0.31, 1.29, 50.75], [3.3, 5.64, 50.56], [1.04, 2.61, 50.32], [-2.89, 9.01, 49.71], [-6.52, 7.12, 49.63], [-4.54, 11.21, 48.86], [0.44, 3.29, 48.69], [-3.59, 9.71, 48.01], [-5.88, 6.62, 47.93], [-6.23, 4.78, 47.89], [-5.34, 8.82, 47.79], [1.72, 5.2, 47.11], [-7.31, 7.36, 47.0], [3.73, 6.42, 46.77], [1.48, 3.32, 46.8], [-4.65, 6.57, 46.3], [-3.9, 10.52, 46.14], [-6.39, 9.2, 45.08], [-1.33, 0.98, 44.92], [-3.16, 10.32, 44.42], [-5.42, 7.23, 44.46], [-7.29, 6.28, 44.21], [-3.4, 8.44, 44.11], [-4.95, 10.91, 43.44], [0.25, 2.75, 43.35], [-0.15, 0.92, 43.28], [1.93, 3.9, 43.28], [-2.14, 10.35, 42.52], [-5.74, 8.43, 42.5], [-8.06, 6.48, 41.56], [1.26, 4.56, 41.54], [-2.81, 11.01, 40.78], [-5.04, 7.89, 40.78], [-5.44, 6.07, 40.71], [-4.54, 10.08, 40.62], [2.51, 6.47, 39.95], [-6.51, 8.63, 39.84], [0.22, 1.6, 39.6], [2.28, 4.58, 39.64], [-3.85, 7.83, 39.13], [-7.41, 5.7, 38.98], [3.02, 4.38, 37.92], [-0.53, 2.25, 37.76], [-6.67, 5.5, 37.26], [-4.62, 8.49, 37.3], [-6.49, 7.54, 37.05], [-2.6, 9.71, 36.95], [-8.45, 6.09, 36.26], [1.04, 4.05, 36.17], [0.69, 2.21, 36.14], [2.71, 5.2, 36.07], [-5.64, 5.52, 35.38], [-4.96, 9.76, 35.26], [-7.31, 7.8, 34.42], [2.04, 5.89, 34.32], [-6.27, 6.22, 33.78], [-4.19, 9.23, 33.57], [-4.88, 7.5, 33.38], [-3.72, 11.56, 33.38], [-1.11, 1.8, 32.59], [-5.57, 10.03, 32.51], [3.15, 5.93, 32.34], [-3.09, 9.21, 31.9], [3.9, 5.65, 30.67], [-4.57, 9.74, 30.76], [-1.02, 7.78, 53.31], [-0.51, 5.97, 53.41], [-2.18, 8.74, 52.18], [0.22, 5.83, 51.81], [0.29, 7.85, 51.65], [0.19, 3.91, 51.41], [-1.52, 6.37, 50.74], [-4.61, 4.33, 50.75], [-1.0, 8.69, 50.56], [-3.26, 5.65, 50.32], [1.41, 5.97, 49.71], [-2.22, 4.08, 49.63], [-0.24, 8.16, 48.86], [-3.86, 6.33, 48.69], [0.71, 6.66, 48.01], [-1.57, 3.57, 47.93], [-1.93, 1.74, 47.89], [-1.04, 5.77, 47.79], [-2.59, 8.24, 47.11], [-3.0, 4.32, 47.0], [-0.58, 9.46, 46.77], [-2.82, 6.36, 46.8], [-0.35, 3.52, 46.3], [0.4, 7.48, 46.14], [-2.08, 6.16, 45.08], [-5.64, 4.02, 44.92], [1.14, 7.28, 44.42], [-1.11, 4.18, 44.46], [-2.98, 3.23, 44.21], [0.91, 5.39, 44.11], [-0.65, 7.86, 43.44], [-4.05, 5.79, 43.35], [-4.45, 3.97, 43.28], [-2.37, 6.94, 43.28], [2.17, 7.3, 42.52], [-1.43, 5.38, 42.5], [-3.75, 3.43, 41.56], [-3.05, 7.6, 41.54], [1.49, 7.96, 40.78], [-0.73, 4.85, 40.78], [-1.13, 3.02, 40.71], [-0.23, 7.04, 40.62], [-1.79, 9.51, 39.95], [-2.2, 5.58, 39.84], [-4.08, 4.64, 39.6], [-2.03, 7.63, 39.64], [0.45, 4.79, 39.13], [-3.1, 2.66, 38.98], [-1.29, 7.43, 37.92], [-4.84, 5.29, 37.76], [-2.36, 2.46, 37.26], [-0.31, 5.45, 37.3], [-2.18, 4.5, 37.05], [1.71, 6.66, 36.95], [-4.14, 3.04, 36.26], [-3.25, 7.06, 36.15], [-3.62, 5.23, 36.13], [-1.59, 8.23, 36.08], [-1.33, 2.47, 35.36], [-0.63, 6.75, 35.18], [-2.97, 4.68, 34.43], [-2.31, 8.95, 34.37], [-1.91, 3.16, 33.73], [0.06, 6.24, 33.45], [-0.59, 4.47, 33.26], [0.67, 8.52, 33.21], [-5.45, 4.93, 32.68], [-1.27, 7.1, 32.49], [-1.2, 9.1, 32.27], [1.28, 6.15, 31.88], [-0.32, 9.16, 30.73], [1.14, 7.98, 31.15]], "relaxed_positions_A": [[-4.3, 6.52, 7.8], [-2.15, 7.81, 7.07], [-2.14, 9.12, 9.38], [-4.3, 10.64, 9.5], [-4.3, 6.11, 11.66], [-2.15, 7.64, 11.6], [-2.15, 9.13, 13.77], [-4.3, 10.65, 13.77], [-4.3, 6.09, 15.92], [-2.15, 7.61, 15.92], [-2.15, 9.13, 18.08], [-4.3, 4.57, 18.08], [-4.3, 6.09, 20.23], [-2.15, 7.61, 20.23], [-2.15, 9.13, 22.38], [-4.3, 10.65, 22.38], [-4.35, 6.12, 24.48], [-2.18, 7.61, 24.53], [-2.25, 9.04, 26.76], [-4.3, 10.71, 26.77], [-4.36, 6.35, 28.33], [-2.26, 7.68, 29.02], [0.0, 0.43, 7.8], [-6.45, 7.81, 7.07], [-6.45, 9.12, 9.38], [0.01, 4.55, 9.5], [0.0, 0.02, 11.66], [-6.45, 7.64, 11.6], [-6.46, 9.13, 13.77], [0.0, 4.57, 13.77], [-4.3, 12.18, 15.92], [-6.46, 7.61, 15.92], [2.15, 3.04, 18.08], [-4.3, 10.65, 18.08], [0.0, 0.0, 20.23], [-6.46, 7.61, 20.23], [2.15, 3.04, 22.38], [0.0, 4.57, 22.38], [-8.59, 6.08, 24.55], [-6.47, 7.67, 24.59], [-6.42, 9.12, 26.84], [0.02, 4.55, 26.64], [0.02, 0.4, 28.67], [-6.36, 7.82, 29.15], [0.0, 6.52, 7.8], [-2.15, 1.72, 7.07], [-2.14, 3.03, 9.38], [-4.3, 4.55, 9.5], [0.0, 6.11, 11.66], [-2.15, 1.55, 11.6], [-2.15, 3.04, 13.77], [-4.3, 4.57, 13.77], [0.0, 6.09, 15.92], [2.15, 7.61, 15.92], [-2.15, 3.04, 18.08], [0.0, 4.57, 18.08], [0.0, 6.09, 20.23], [2.15, 7.61, 20.23], [-2.15, 3.04, 22.38], [-4.3, 4.57, 22.38], [0.0, 6.11, 24.5], [-2.14, 1.53, 24.52], [-2.18, 3.11, 26.62], [-4.41, 4.48, 26.56], [-0.03, 6.53, 28.32], [-2.16, 1.8, 28.84], [3.29, 4.73, 53.35], [-4.81, 9.02, 53.45], [2.13, 5.7, 52.22], [-4.08, 8.88, 51.85], [-4.01, 10.9, 51.69], [-4.11, 6.96, 51.45], [-5.82, 9.41, 50.78], [-0.3, 1.29, 50.79], [3.31, 5.65, 50.61], [1.05, 2.61, 50.36], [-2.89, 9.01, 49.75], [-6.51, 7.13, 49.67], [-4.53, 11.21, 48.91], [0.45, 3.29, 48.73], [-3.59, 9.71, 48.05], [-5.87, 6.62, 47.98], [-6.23, 4.78, 47.93], [-5.34, 8.82, 47.84], [1.72, 5.2, 47.15], [-7.3, 7.36, 47.05], [3.74, 6.42, 46.81], [1.49, 3.32, 46.84], [-4.65, 6.57, 46.34], [-3.89, 10.52, 46.18], [-6.38, 9.2, 45.12], [-1.33, 0.98, 44.97], [-3.16, 10.32, 44.46], [-5.41, 7.23, 44.51], [-7.28, 6.28, 44.26], [-3.39, 8.44, 44.15], [-4.94, 10.91, 43.48], [0.26, 2.75, 43.39], [-0.14, 0.92, 43.33], [1.94, 3.9, 43.32], [-2.13, 10.35, 42.56], [-5.73, 8.43, 42.54], [-8.05, 6.48, 41.6], [1.26, 4.56, 41.58], [-2.81, 11.01, 40.83], [-5.03, 7.89, 40.82], [-5.43, 6.07, 40.75], [-4.53, 10.09, 40.66], [2.52, 6.47, 39.99], [-6.5, 8.63, 39.89], [0.23, 1.6, 39.65], [2.29, 4.58, 39.68], [-3.85, 7.84, 39.18], [-7.4, 5.7, 39.02], [3.03, 4.38, 37.96], [-0.53, 2.25, 37.81], [-6.66, 5.5, 37.3], [-4.61, 8.49, 37.34], [-6.48, 7.54, 37.1], [-2.59, 9.71, 36.99], [-8.45, 6.09, 36.32], [1.05, 4.03, 36.21], [0.69, 2.19, 36.17], [2.71, 5.19, 36.09], [-5.64, 5.55, 35.41], [-4.93, 9.77, 35.29], [-7.3, 7.79, 34.47], [2.05, 5.88, 34.37], [-6.24, 6.23, 33.79], [-4.17, 9.25, 33.59], [-4.85, 7.51, 33.41], [-3.7, 11.56, 33.4], [-1.08, 1.8, 32.64], [-5.56, 10.04, 32.55], [3.18, 5.93, 32.34], [-3.06, 9.23, 31.93], [3.92, 5.66, 30.69], [-4.54, 9.73, 30.73], [-1.02, 7.78, 53.35], [-0.5, 5.97, 53.45], [-2.17, 8.74, 52.22], [0.23, 5.83, 51.85], [0.3, 7.85, 51.69], [0.19, 3.91, 51.45], [-1.52, 6.37, 50.78], [-4.6, 4.33, 50.79], [-0.99, 8.69, 50.61], [-3.26, 5.65, 50.36], [1.42, 5.97, 49.75], [-2.21, 4.08, 49.67], [-0.23, 8.16, 48.91], [-3.85, 6.33, 48.73], [0.72, 6.67, 48.05], [-1.56, 3.58, 47.98], [-1.92, 1.74, 47.93], [-1.03, 5.77, 47.84], [-2.58, 8.24, 47.15], [-2.99, 4.32, 47.05], [-0.57, 9.46, 46.81], [-2.82, 6.36, 46.84], [-0.34, 3.52, 46.34], [0.41, 7.48, 46.18], [-2.08, 6.16, 45.12], [-5.63, 4.03, 44.97], [1.15, 7.28, 44.46], [-1.1, 4.18, 44.51], [-2.97, 3.23, 44.26], [0.92, 5.4, 44.15], [-0.64, 7.86, 43.48], [-4.04, 5.79, 43.39], [-4.45, 3.97, 43.33], [-2.36, 6.94, 43.32], [2.17, 7.3, 42.56], [-1.42, 5.38, 42.54], [-3.75, 3.43, 41.6], [-3.04, 7.6, 41.58], [1.5, 7.96, 40.83], [-0.73, 4.85, 40.82], [-1.12, 3.02, 40.75], [-0.23, 7.04, 40.66], [-1.78, 9.51, 39.99], [-2.2, 5.58, 39.89], [-4.07, 4.64, 39.65], [-2.02, 7.63, 39.68], [0.46, 4.79, 39.18], [-3.1, 2.66, 39.02], [-1.28, 7.43, 37.96], [-4.83, 5.29, 37.81], [-2.36, 2.46, 37.3], [-0.3, 5.45, 37.34], [-2.18, 4.5, 37.1], [1.71, 6.66, 36.99], [-4.14, 3.04, 36.32], [-3.24, 7.05, 36.19], [-3.62, 5.21, 36.16], [-1.59, 8.22, 36.1], [-1.32, 2.48, 35.4], [-0.6, 6.76, 35.22], [-2.96, 4.67, 34.47], [-2.29, 8.95, 34.42], [-1.88, 3.16, 33.75], [0.09, 6.24, 33.48], [-0.56, 4.48, 33.31], [0.69, 8.51, 33.26], [-5.4, 4.9, 32.76], [-1.26, 7.09, 32.54], [-1.17, 9.09, 32.29], [1.31, 6.16, 31.92], [-0.28, 9.16, 30.77], [1.19, 7.99, 31.14]], "largest_force_eV_per_A": 0.042}, "notes_on_the_results": {"warnings": ["r²SCAN all but closes InAs's gap, so its edges are less sure.", "In the slab of LiTa₃O₈, the elements' potentials have shifted from the bulk's by amounts that differ by 0.43 eV, and their mean places its edges.", "The joined cell has rearranged, moving an atom of Li in LiTa₃O₈ by 1.7 Å, and another search could end elsewhere."]}, "run_times": ["structure search with the learned potential PET-MAD and D3 (210 atoms): 438 s on 16 vCPUs (Intel Xeon).", "r²SCAN+rVV10 potentials and edges of a bulk crystal in our DFT code, 2 runs (2 to 24 atoms): 4 to 10 s each on 16 vCPUs (AMD EPYC).", "HSE06 band edges of a bulk crystal in our DFT code (2 atoms): 6 s on 16 vCPUs (AMD EPYC).", "HSE06 band edges of a bulk crystal in our DFT code (24 atoms): 12 s on 60 vCPUs (AMD EPYC).", "r²SCAN+rVV10 relaxation of a slab in our DFT code, 5 runs (66 to 210 atoms): 77 to 2,604 s each on 16 vCPUs (AMD EPYC, Intel Xeon).", "r²SCAN+rVV10 single point of a slab in our DFT code, 5 runs (66 to 210 atoms): 47 to 597 s each on 16 vCPUs (AMD EPYC, Intel Xeon)."]}